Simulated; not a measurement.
{"material": "Fddd TiSi₂(111) on Pm-3m KTaO₃(110)", "family": "metals on semiconductors and insulators", "design": {"substrate": "KTaO3", "film": "TiSi2", "fit": 1}, "method": "One abrupt interface between two stoichiometric slabs in vacuum, at 0 K, with the film strained to the substrate. Indices are on the axes of each space group's standard setting. Each crystal was relaxed beforehand in r²SCAN+rVV10 in VASP. The learned potential PET-MAD ranked its faces and endings, and with D3 chose the arrangement, and but for magnetic metals and some other magnets set the film's thinning and inner displacements and each slab's far face, which DFT holds as they are. r²SCAN+rVV10 in our DFT code (PAW, 480 eV, dipole correction) relaxed up to 6 Å on each side of the interface, and the same atoms of each slab alone, for up to three pairs of endings. The values are those of the pair with the highest work of separation less the cost of its two cuts, which is the potential's less what the bare slabs gain in DFT. Band edges are those of the unstrained bulk crystals in HSE06, plus any spin–orbit shift from r²SCAN in VASP, lined up by the atoms' potentials in each slab's middle, and followed to the interface along any field there.", "check_against_measurements": {"summary": "The barriers were compared with published measurements on 249 pairs, whatever face was measured and with a pair's two barriers related by its measured gap, and were 0.45 eV off for electrons and 0.53 for holes (root mean square), with the largest misses on wide gaps. Their differences between two substrates under one metal beat predicting none, though for electrons only narrowly without the gaps of over 5 eV, but those between two metals on one substrate didn't: they were 0.44 eV off against 0.38, though 70% of those measured at 0.2 eV or more had the right sign. The works were compared with those of 62 pairs, mostly from liquid drops on ceramics or glass and then raised by 28% (the median by which the solid metals' calculated surface energies exceed their liquids' measured surface tensions), and were 0.76 J/m² too high on average, most of all on nitrides, SiC and diamond, and their differences were worse than predicting none (1.04 against 0.54 J/m²). The dipole is unchecked. Where two metals' barriers were calculated to differ by 0.65 eV or more, the measured difference was typically a third of that, so a ranking of metals is the calculation's, and may not hold in real contacts. The 25 electron barriers that were calculated at 0.6 eV or less, with 1.5 eV or more for holes, were 0.5 eV too low on average. About a fifth of the library was added after this comparison: most of its magnets, ordered alloys and semimetals, every crystal of over 24 atoms, and those with Pr, Nd or a noble gas. Eleven electron barriers with those metals, seven of them Cr's, were then 0.77 eV off, or 0.43 without Cr on BN, which was 2.2 eV too low. Three more were stopped unfinished.", "properties": {"electron barrier": {"bar": "missed, with an error in a change of substrate of 0.63 eV, against a bar of 0.40 and 1.31 for predicting no change", "least_change_taken_as_resolved": "0.65 eV"}, "hole barrier": {"bar": "missed, with an error in a change of substrate of 0.80 eV, against a bar of 0.40 and 1.71 for predicting no change", "least_change_taken_as_resolved": "0.8 eV"}}, "failed": {"a barrier's change between two metals on one substrate": "an error of 0.44 eV, against a bar of 0.40 and 0.38 for predicting no change", "work of separation": "an error in a change of 1.04 J/m², against a bar of 0.45 and 0.54 for predicting no change"}}, "known_limit": "Against measurements of liquid metals on crystals with a gap, this method's works of separation did worse than predicting no change. They are those of ideal, clean faces, and can be many times the measured ones, above all on diamond, SiC and nitrides.", "warnings": ["Nothing tests how far the two crystals would react in time, or whether this interface could be grown. Other faces, endings or oxygen contents can give very different values."], "caution": "Some of these results are doubtful; see the notes after them.", "substrate": {"formula": "KTaO3", "space_group": "Pm-3m", "lattice_lengths_A": [3.982, 3.982, 3.982], "face": "(110)", "cells_in_the_ending": 1, "outer_planes_before_relaxing": "O, KTaO at 1.4 Å, O₂ at 2.8 Å (the cut goes through a plane of O₂, and leaves it partly filled, with O)", "on_the_relaxed_bare_face": "each element's outermost atom lies at a depth of 0.0 Å for O, 0.7 Å for K and 1.4 Å for Ta", "hse06_gap_eV": 3.43, "r2scan_rvv10_gap_without_spin_orbit_coupling_eV": 2.63, "spin_orbit_coupling_included": true, "bare_ionisation_energy_eV": 7.61, "bare_electron_affinity_eV": 4.18}, "film": {"formula": "TiSi2", "space_group": "Fddd", "lattice_lengths_A": [4.777, 8.226, 8.508], "face": "(111)", "cells_in_the_ending": 1, "outer_planes_before_relaxing": "Si, Si at 0.9 Å, Ti at 1.3 Å, Ti at 2.2 Å (the cut goes through a plane of Si₂, and leaves it partly filled, with Si)", "on_the_relaxed_bare_face": "each element's outermost atom lies at a depth of 0.0 Å for Si and 0.9 Å for Ti", "note": "The lattice lengths are the unstrained crystal's, and the bare levels the strained film's.", "bare_work_function_eV": 4.59}, "fit": "2 cells of TiSi₂(111) on 2 of KTaO₃(110), with [01-1] along [1-10], in 44.8 Å² and 118 atoms; the film is strained by +4.9% and −5.0% in the plane and +0.6% along its normal", "values": {"electron_barrier_eV": -0.23, "hole_barrier_eV": 3.66, "work_of_separation_J_per_m2": 1.08, "shortest_distance_across_A": 1.68, "interface_dipole_eV": 0.63}, "standard_errors": {"electron_barrier_eV": 0.23, "hole_barrier_eV": 0.23, "interface_dipole_eV": 0.23}, "definitions": {"electron_barrier_eV": "The substrate's conduction edge less the Fermi level.", "hole_barrier_eV": "The Fermi level less the substrate's valence edge.", "work_of_separation_J_per_m2": "The energy to part the interface into two relaxed slabs, with the film still strained.", "shortest_distance_across_A": "The shortest distance between an atom of the substrate and one of the film.", "interface_dipole_eV": "How far joining raises the film's levels against the substrate's, from where a common vacuum level puts them.", "standard_errors": "Rough allowances for tied endings, a field in a slab, charge in r²SCAN's bands or a semimetal's gap on the k-mesh. They aren't statistical, and leave out the method's own error."}, "search": ["the learned potential PET-MAD, with D3's dispersion, relaxed 32 placings, and has a work of separation of 1.38 J/m² for this one", "KTaO₃ ends, before relaxing and in one cell of its face, in O, KTaO at 1.4 Å, O₂ at 2.8 Å (the cut goes through a plane of O₂, and leaves it partly filled, with O)", "TiSi₂ ends, before relaxing and in one cell of its face, in Si, Si at 0.9 Å, Ti at 1.3 Å, Ti at 2.2 Å (the cut goes through a plane of Si₂, and leaves it partly filled, with Si)"], "other_endings": [], "bonding": "shortest distance across 1.68 Å (Si–O, the film's atom first); contacts within 1.17 times their covalent radii and 0.7 Å of both atoms' shortest: Si–O 4.5 per nm² at 1.68–1.73 Å, Si–K 4.5 per nm² at 3.56–3.64 Å, Ti–K 2.2 per nm² at 3.75 Å", "structure": {"cell_A": [[0.0, 5.631, 0.0], [-7.964, 0.0, 0.0], [0.0, 0.0, 50.4]], "symbols": "O K Ta O O O K Ta O O O K Ta O O O K Ta O O O K Ta O O O K Ta O O O K Ta O O O K Ta O O O K Ta O O O K Ta O O O K Ta O O O K Ta O O O K Ta O O O K Ta O O Si Si Ti Ti Si Si Si Si Ti Ti Si Si Si Si Ti Ti Si Si Si Si Ti Ti Si Si Si Si Ti Ti Si Si Si Si Ti Ti Si Si Si Si Ti Ti Si Si Si Si Ti Ti Si Si", "substrate_atoms": 70, "positions_from_the_learned_potential_A": [[-1.99, 3.97, 7.65], [-3.98, 5.55, 8.41], [-2.0, 2.9, 9.08], [-3.98, 2.58, 9.0], [-1.99, 1.14, 10.2], [-1.99, 4.09, 10.49], [-3.98, 2.82, 11.83], [-1.99, 0.05, 11.77], [-3.98, 5.62, 11.81], [-1.99, 4.22, 13.19], [-1.99, 1.41, 13.19], [-3.98, 0.0, 14.59], [-1.99, 2.82, 14.59], [-3.98, 2.82, 14.59], [-1.99, 1.41, 16.0], [-1.99, 4.22, 16.0], [-3.98, 2.82, 17.41], [-1.99, 0.0, 17.41], [-3.98, 0.0, 17.41], [-1.99, 4.22, 18.82], [-1.99, 1.41, 18.82], [-3.98, 0.0, 20.23], [-1.99, 2.82, 20.23], [-3.98, 2.82, 20.23], [-1.99, 1.41, 21.72], [-1.99, 4.21, 21.66], [-4.0, 2.78, 23.02], [-2.0, 5.63, 23.02], [-3.98, 5.59, 23.09], [-1.99, 4.05, 24.38], [-2.0, 1.16, 24.65], [-4.0, 5.57, 26.36], [-2.0, 2.8, 25.7], [-3.97, 2.64, 25.9], [-1.95, 3.97, 27.2], [-5.97, 3.97, 7.65], [-0.0, 5.55, 8.41], [-5.98, 2.9, 9.08], [-0.0, 2.58, 9.0], [-5.97, 1.14, 10.2], [-5.98, 4.09, 10.49], [-0.0, 2.82, 11.83], [-5.97, 0.05, 11.77], [-0.0, 5.62, 11.81], [-5.97, 4.22, 13.19], [-5.97, 1.41, 13.19], [0.0, 0.0, 14.59], [-5.97, 2.82, 14.59], [0.0, 2.82, 14.59], [-5.97, 1.41, 16.0], [-5.97, 4.22, 16.0], [0.0, 2.82, 17.41], [-5.97, 0.0, 17.41], [0.0, 0.0, 17.41], [-5.97, 4.22, 18.82], [-5.97, 1.41, 18.82], [0.0, 0.0, 20.23], [-5.97, 2.82, 20.23], [0.0, 2.82, 20.23], [-5.97, 1.4, 21.72], [-5.97, 4.2, 21.69], [-7.95, 2.79, 23.01], [-5.98, 0.0, 23.05], [-7.96, 5.59, 23.11], [-5.97, 4.09, 24.47], [-5.95, 1.2, 24.65], [-7.95, 5.56, 26.21], [-5.99, 2.8, 25.79], [-0.0, 2.62, 25.85], [-5.99, 3.99, 27.3], [-3.51, 0.67, 42.75], [-7.38, 1.17, 42.25], [-5.7, 5.04, 41.84], [-5.05, 2.29, 41.07], [-7.45, 3.18, 40.43], [-6.69, 0.43, 39.76], [-5.06, 4.22, 39.41], [-4.29, 1.5, 38.48], [-6.67, 2.37, 38.13], [-5.96, 5.26, 37.25], [-4.34, 3.36, 36.9], [-7.57, 3.37, 36.0], [-5.89, 1.56, 35.67], [-5.14, 4.38, 34.77], [-3.52, 2.48, 34.42], [-6.79, 2.55, 33.54], [-5.18, 0.61, 33.2], [-4.43, 3.51, 32.25], [-6.76, 4.47, 31.91], [-6.01, 1.69, 31.22], [-0.43, 2.65, 30.57], [-3.78, 2.66, 29.86], [-6.0, 3.86, 29.02], [-5.98, 1.41, 28.9], [-7.5, 3.48, 42.75], [-3.4, 3.98, 42.25], [-1.71, 2.23, 41.84], [-1.07, 5.11, 41.07], [-3.46, 0.37, 40.43], [-2.7, 3.24, 39.76], [-1.07, 1.4, 39.41], [-0.31, 4.32, 38.48], [-2.68, 5.18, 38.13], [-1.98, 2.44, 37.25], [-0.36, 0.55, 36.9], [-3.59, 0.55, 36.0], [-1.91, 4.37, 35.67], [-1.16, 1.56, 34.77], [-7.51, 5.3, 34.42], [-2.82, 5.37, 33.55], [-1.2, 3.43, 33.2], [-0.44, 0.71, 32.27], [-2.78, 1.66, 31.91], [-2.03, 4.58, 31.26], [-4.4, 5.42, 30.58], [-7.79, 5.48, 29.91], [-2.08, 0.9, 29.37], [-1.93, 4.18, 28.86]], "relaxed_positions_A": [[-1.99, 3.97, 7.65], [-3.98, 5.55, 8.41], [-2.0, 2.9, 9.08], [-3.98, 2.58, 9.0], [-1.99, 1.14, 10.2], [-1.99, 4.09, 10.49], [-3.98, 2.82, 11.83], [-1.99, 0.05, 11.77], [-3.98, 5.62, 11.81], [-1.99, 4.22, 13.19], [-1.99, 1.41, 13.19], [-3.98, 0.0, 14.59], [-1.99, 2.82, 14.59], [-3.98, 2.82, 14.59], [-1.99, 1.41, 16.0], [-1.99, 4.22, 16.0], [-3.98, 2.82, 17.41], [-1.99, 0.0, 17.41], [-3.98, 0.0, 17.41], [-1.99, 4.22, 18.82], [-1.99, 1.41, 18.82], [-3.98, 0.0, 20.23], [-1.99, 2.82, 20.23], [-3.98, 2.82, 20.23], [-1.99, 1.42, 21.71], [-1.98, 4.23, 21.63], [-4.01, 2.79, 23.01], [-1.99, 5.63, 23.01], [-3.98, 5.59, 23.07], [-1.98, 4.03, 24.34], [-2.0, 1.13, 24.66], [-4.0, 5.57, 26.31], [-2.0, 2.8, 25.68], [-3.97, 2.66, 25.86], [-1.94, 4.0, 27.16], [-5.97, 3.97, 7.65], [-0.0, 5.55, 8.41], [-5.98, 2.9, 9.08], [-0.0, 2.58, 9.0], [-5.97, 1.14, 10.2], [-5.98, 4.09, 10.49], [-0.0, 2.82, 11.83], [-5.97, 0.05, 11.77], [-0.0, 5.62, 11.81], [-5.97, 4.22, 13.19], [-5.97, 1.41, 13.19], [0.0, 0.0, 14.59], [-5.97, 2.82, 14.59], [0.0, 2.82, 14.59], [-5.97, 1.41, 16.0], [-5.97, 4.22, 16.0], [0.0, 2.82, 17.41], [-5.97, 0.0, 17.41], [0.0, 0.0, 17.41], [-5.97, 4.22, 18.82], [-5.97, 1.41, 18.82], [0.0, 0.0, 20.23], [-5.97, 2.82, 20.23], [0.0, 2.82, 20.23], [-5.97, 1.4, 21.7], [-5.97, 4.21, 21.66], [-7.94, 2.79, 23.0], [-5.97, 0.0, 23.05], [-7.96, 5.6, 23.09], [-5.98, 4.08, 24.44], [-5.94, 1.19, 24.64], [-7.94, 5.55, 26.16], [-5.99, 2.81, 25.79], [-0.0, 2.62, 25.84], [-5.98, 4.05, 27.25], [-3.5, 0.69, 42.77], [-7.36, 1.19, 42.27], [-5.68, 5.07, 41.86], [-5.04, 2.32, 41.09], [-7.43, 3.21, 40.45], [-6.67, 0.45, 39.77], [-5.04, 4.25, 39.42], [-4.28, 1.53, 38.49], [-6.65, 2.39, 38.15], [-5.94, 5.29, 37.27], [-4.32, 3.39, 36.92], [-7.56, 3.39, 36.02], [-5.88, 1.59, 35.69], [-5.13, 4.41, 34.79], [-3.51, 2.51, 34.44], [-6.79, 2.56, 33.54], [-5.16, 0.64, 33.19], [-4.48, 3.51, 32.25], [-6.75, 4.49, 31.9], [-6.06, 1.63, 31.19], [-0.4, 2.68, 30.53], [-3.8, 2.68, 29.82], [-6.0, 3.92, 28.98], [-6.0, 1.44, 28.84], [-7.48, 3.51, 42.77], [-3.38, 4.01, 42.27], [-1.7, 2.25, 41.86], [-1.05, 5.14, 41.09], [-3.45, 0.4, 40.45], [-2.69, 3.27, 39.77], [-1.06, 1.43, 39.42], [-0.3, 4.35, 38.49], [-2.67, 5.21, 38.15], [-1.96, 2.47, 37.27], [-0.34, 0.57, 36.92], [-3.58, 0.58, 36.02], [-1.89, 4.4, 35.69], [-1.15, 1.59, 34.79], [-7.49, 5.33, 34.44], [-2.82, 5.37, 33.55], [-1.18, 3.46, 33.18], [-0.47, 0.71, 32.27], [-2.79, 1.67, 31.91], [-2.06, 4.57, 31.21], [-4.41, 5.43, 30.56], [-7.81, 5.48, 29.9], [-2.1, 0.91, 29.37], [-1.93, 4.2, 28.83]], "largest_force_eV_per_A": 0.03}, "notes_on_the_results": {"warnings": ["KTaO₃'s bare levels, and so the dipole, are those of its partly filled plane, and may be far from a real surface's. So may the line-up, where the crystals hardly bond.", "The Fermi level has reached r²SCAN's own conduction band, whose carriers hold it back, so the barriers are less sure. The edges are read just behind the relaxed atoms.", "A negative barrier's size isn't reliable, since the edges were corrected after the charge had settled, and the k-mesh misses the band's extremum. It means that there is little or no barrier, and that the other is about the gap."]}, "run_times": ["structure search with the learned potential PET-MAD and D3 (118 atoms): 304 s on 16 vCPUs (AMD EPYC).", "r²SCAN+rVV10 potentials and edges of a bulk crystal in our DFT code (5 atoms): 4 s on 16 vCPUs (AMD EPYC).", "HSE06 band edges of a bulk crystal in our DFT code (5 atoms): 6 s on 16 vCPUs (AMD EPYC).", "r²SCAN+rVV10 relaxation of a slab in our DFT code, 3 runs (48 to 118 atoms): 46 to 473 s each on 16 vCPUs (Intel Xeon).", "r²SCAN+rVV10 single point of a slab in our DFT code, 3 runs (48 to 118 atoms): 60 to 222 s each on 16 vCPUs (Intel Xeon)."]}